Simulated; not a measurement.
{"property": "local vibrational modes of a defect", "host": "zircon, ZrSiO₄", "formula": "ZrSiO4", "defect": "P on a site of Si paired with a vacancy of Si", "symbol": "P_Si–v_Si", "charge": "-3", "space_group_of_the_host": "I4_1/amd", "series": ["Local modes of P on a site of Si paired with another defect, in zircon, ZrSiO₄", "Local modes of P_Si–v_Si in zircon, ZrSiO₄, by charge", "Local modes of P_Si–v_Si(-3) across hosts"], "method": "Every value is calculated by DFT, and not measured, in the plane-wave PAW program VASP 6.6.1, and is in the meta-GGA r²SCAN unless it's under another method's name. The cell has 96 sites, on the lattice of r²SCAN in our DFT code, with one mean-value k-point, a cutoff of 500 eV and the PAW files O_GW_new, P_GW, Si and Zr_sv_GW. Its charge has a uniform background, and its forces no correction for that. Each run began with a rough one in PBEsol, from neutral atoms, whose mismatch in charge can set off a BRMIX warning there. The form and spin that it starts from were the lowest at this charge in HSE06, in a search of many sites, shapes and spins in our DFT code, on an earlier build, in which this charge is stable for some Fermi levels. That leaves out states whose carrier spreads into the host's bands. Such a search misses a lower form in about 4% of cases. r²SCAN relaxed that start, and moved the light atom (P#1) by ±0.02 Å along three axes. The other force constants began as the perfect supercell's in r²SCAN, with guessed springs for new bonds. Those that a local mode needs were then calculated, by further moves along it, until at least 95% of it lay along calculated moves. That analysis is by our own code. To compare methods, the screened hybrid HSE06 and the GGAs PBEsol and RPBE were each set to relax the defect in that cell, and to move it there along the highest of those modes, up to three (only the highest of a degenerate set), allowing for a small change in their shape. All keep that one lattice. Each method's own would change its values. There is no dispersion term, spin–orbit coupling, temperature or zero-point expansion of the lattice.", "lab_check": "For modes of heavier atoms, r²SCAN passed a check against 45 measured lines in semiconductors, with none in an oxide. It found no mode for one. Its harmonic values of the rest were 2.0% off on average and 9% at worst, and its changes between defects in one host were 8% off, with the right sign in 269 of the 270 that were over 3%. HSE06 was about 2% off, and PBEsol and RPBE 3 to 4% too low. Over both H and heavier atoms, 45 isotope shifts were 4.6% off. Most of the measured lines were read in abstracts, reviews and tables, and no mode in a gap of the host's bands was among them.", "known_error": "In 95 defects in oxides, nitrides and other crystals with wide gaps, a cell of about twice this size changed local modes by 0.5% on average and 2.6% at most, but for one that relaxed otherwise. A 2×2×2 k-mesh changed those of about 120 defects by 0.2% on average and 3% at most. Harder PAW files at 950 eV changed 115 defects' modes by 0.5% on average and 7% at most. Moving every atom changed three defects' by at most 0.2%. A mode near a band's edge can count as local in one cell and not in another, and one can be missed if it's weakly localised, above all in a gap, or if it lies mostly on a displaced neighbour. Under 1,000 cm⁻¹ HSE06's values, which come from its forces, are now and then rough. ", "definitions": "A local mode here lies outside the perfect crystal's phonon bands (over 1% above their top, or in a gap and 2.5% clear of them), and has at least 30% of its kinetic energy on the light atoms and their neighbours. The defect's other atoms may have modes of their own, which are given apart, and only where they were calculated and lie over 2% above the bands. The point group is that of the atoms within about 3 Å of the defect, to 0.05 Å. Modes that it makes degenerate are given as one, at their mean, since the cell's shape and its k-points can split them, and can lower the point group too. Wavenumbers are harmonic unless they're called anharmonic, and are for each element's commonest isotope. Whether a mode shows in infrared absorption or Raman scattering isn't calculated. A light atom's force constants and own wavenumbers are with every other atom held, along its three principal axes, and aren't lines of a spectrum. Its quartiles are those of the wavenumbers among which its kinetic energy along that axis is shared once all atoms move. Inside the host's bands these are rough, since they rest mostly on the perfect crystal's force constants, and are no sharp lines. A small v is a vacancy.", "structure_in_r²SCAN": {"shape": "One P lies on a 4-fold site of Si, with 4 O at 1.53 to 1.54 Å. A 4-fold site of Si is empty, 3.64 Å from the P.", "point_group": "Cs", "atoms_Å": {"P#1": "0.000 0.000 0.000", "O#2": "-1.193 0.003 0.958", "O#3": "1.193 0.003 0.958", "O#4": "0.000 -1.155 -1.010", "O#5": "0.000 1.183 -0.992"}, "largest_force_left_eV/Å": 0.009}, "electrons_in_r²SCAN": {"net_spin_μB": 0, "least_gap_within_one_spin_at_the_k_point_eV": 4.28, "energies_of_other_net_spins_above_it_unrelaxed_eV": {"2 μB": 4.67}}, "top_of_the_host's_phonon_bands_in_r²SCAN": "1104 cm⁻¹, from the force constants of a perfect cell of 180 sites. Those lack the long-range field of the longest longitudinal optical waves, which may lie higher, or in a gap. Without that field a gap among the optical bands can also close, and a mode in it then isn't listed.", "local_modes": [{"r²SCAN_wavenumber_cm⁻¹": 1138, "degeneracy": 1, "lies": "3% above the host's phonon bands, but so near them that the longest longitudinal optical waves, which the cell lacks, may reach it", "shares_of_its_kinetic_energy": {"P#1": 0.3, "O#4": 0.14, "O#3": 0.12, "O#2": 0.12, "O#5": 0.07}, "moves_for_a_longest_of_1": {"P#1": "0.00 0.11 0.99", "O#2": "0.72 0.00 -0.51", "O#3": "-0.72 0.00 -0.52", "O#4": "0.00 -0.75 -0.55", "O#5": "0.00 0.52 -0.38"}, "changes_of_bonds_with_those_moves": {"P#1–O#3": -1.51, "P#1–O#2": -1.5, "P#1–O#4": 1.67, "P#1–O#5": 1.2}, "direction_of_P#1's_move": "6° from the c axis", "by_method_cm⁻¹": {"r²SCAN": 1138, "HSE06": 1148, "PBEsol": 1114, "RPBE": 1119}, "methods'_range_as_%_of_their_mean": 3.0}], "light_atoms_in_r²SCAN": [{"atom": "P#1", "neighbours_Å": {"O#3": 1.53, "O#2": 1.53, "O#4": 1.535, "O#5": 1.544}, "principal_axes": [{"axis": "0.00 -0.10 -1.00", "force_constant_eV/Å²": 74.3, "own_wavenumber_cm⁻¹": 808, "quartiles_cm⁻¹": [360, 680, 1140]}, {"axis": "-1.00 0.00 0.00", "force_constant_eV/Å²": 60.6, "own_wavenumber_cm⁻¹": 730, "quartiles_cm⁻¹": [300, 540, 1060]}, {"axis": "0.00 -1.00 0.10", "force_constant_eV/Å²": 54.9, "own_wavenumber_cm⁻¹": 694, "quartiles_cm⁻¹": [320, 540, 1020]}]}], "bonds_by_method_Å": {"mean from P#1 to O#3, O#2, O#4 and O#5": {"r²SCAN": 1.535, "HSE06": 1.534, "PBEsol": 1.546, "RPBE": 1.546}}, "host_crystal": {"primitive_cell_Å": ["3.3114 3.3114 2.9940", "-3.3114 -3.3114 2.9940", "3.3114 -3.3114 -2.9940"], "supercell_matrices": {"96 sites": [[2, 0, 0], [0, 2, 0], [0, 0, 2]]}}, "run_times": ["r²SCAN relaxation, force constants and local modes, in VASP, in the small cell (95 atoms): 4,458 s on 16 vCPUs (AMD EPYC).", "HSE06 relaxation and displacements, in VASP, in the small cell (95 atoms): 6,155 s on 32 vCPUs (Intel Xeon).", "PBEsol relaxation and displacements, in VASP, in the small cell (95 atoms): 758 s on 16 vCPUs (AMD EPYC).", "RPBE relaxation and displacements, in VASP, in the small cell (95 atoms): 1,103 s on 16 vCPUs (AMD EPYC).", "r²SCAN single point at another spin, in VASP, in the small cell (95 atoms): 567 s on 16 vCPUs (AMD EPYC)."]}